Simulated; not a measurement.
{"material": "P4/nmm ZrSiSe(001) on C2/c MgGeO₃(110)", "family": "metals on semiconductors and insulators", "design": {"substrate": "MgGeO3", "film": "ZrSiSe", "fit": 1}, "method": "One abrupt interface between two stoichiometric slabs in vacuum, at 0 K, with the film strained to the substrate. Indices are on the axes of each space group's standard setting. Each crystal was relaxed beforehand in r²SCAN+rVV10 in VASP. The learned potential PET-MAD ranked its faces and endings, and with D3 chose the arrangement, and but for magnetic metals and some other magnets set the film's thinning and inner displacements and each slab's far face, which DFT holds as they are. r²SCAN+rVV10 in our DFT code (PAW, 480 eV, dipole correction) relaxed up to 6 Å on each side of the interface, and the same atoms of each slab alone, for up to three pairs of endings. The values are those of the pair with the highest work of separation less the cost of its two cuts, which is the potential's less what the bare slabs gain in DFT. Band edges are those of the unstrained bulk crystals in HSE06, plus any spin–orbit shift from r²SCAN in VASP, lined up by the atoms' potentials in each slab's middle, and followed to the interface along any field there.", "check_against_measurements": {"summary": "The barriers were compared with published measurements on 249 pairs, whatever face was measured and with a pair's two barriers related by its measured gap, and were 0.45 eV off for electrons and 0.53 for holes (root mean square), with the largest misses on wide gaps. Their differences between two substrates under one metal beat predicting none, though for electrons only narrowly without the gaps of over 5 eV, but those between two metals on one substrate didn't: they were 0.44 eV off against 0.38, though 70% of those measured at 0.2 eV or more had the right sign. The works were compared with those of 62 pairs, mostly from liquid drops on ceramics or glass and then raised by 28% (the median by which the solid metals' calculated surface energies exceed their liquids' measured surface tensions), and were 0.76 J/m² too high on average, most of all on nitrides, SiC and diamond, and their differences were worse than predicting none (1.04 against 0.54 J/m²). The dipole is unchecked. Where two metals' barriers were calculated to differ by 0.65 eV or more, the measured difference was typically a third of that, so a ranking of metals is the calculation's, and may not hold in real contacts. The 25 electron barriers that were calculated at 0.6 eV or less, with 1.5 eV or more for holes, were 0.5 eV too low on average. About a fifth of the library was added after this comparison: most of its magnets, ordered alloys and semimetals, every crystal of over 24 atoms, and those with Pr, Nd or a noble gas. Eleven electron barriers with those metals, seven of them Cr's, were then 0.77 eV off, or 0.43 without Cr on BN, which was 2.2 eV too low. Three more were stopped unfinished.", "properties": {"electron barrier": {"bar": "missed, with an error in a change of substrate of 0.63 eV, against a bar of 0.40 and 1.31 for predicting no change", "least_change_taken_as_resolved": "0.65 eV"}, "hole barrier": {"bar": "missed, with an error in a change of substrate of 0.80 eV, against a bar of 0.40 and 1.71 for predicting no change", "least_change_taken_as_resolved": "0.8 eV"}}, "failed": {"a barrier's change between two metals on one substrate": "an error of 0.44 eV, against a bar of 0.40 and 0.38 for predicting no change", "work of separation": "an error in a change of 1.04 J/m², against a bar of 0.45 and 0.54 for predicting no change"}}, "known_limit": "Against measurements of liquid metals on crystals with a gap, this method's works of separation did worse than predicting no change. They are those of ideal, clean faces, and can be many times the measured ones, above all on diamond, SiC and nitrides.", "warnings": ["Nothing tests how far the two crystals would react in time, or whether this interface could be grown. Other faces, endings or oxygen contents can give very different values."], "caution": "Some of these results are doubtful; see the notes after them.", "substrate": {"formula": "MgGeO3", "space_group": "C2/c", "lattice_lengths_A": [9.559, 8.865, 5.145], "face": "(110)", "cells_in_the_ending": 1, "outer_planes_before_relaxing": "O, MgO at 0.6 Å, GeO at 1.2 Å, MgO at 1.6 Å", "on_the_relaxed_bare_face": "each element's outermost atom lies at a depth of 0.0 Å for O, 0.7 Å for Mg and 1.0 Å for Ge", "hse06_gap_eV": 4.59, "r2scan_rvv10_gap_without_spin_orbit_coupling_eV": 3.4, "spin_orbit_coupling_included": true, "bare_ionisation_energy_eV": 8.17, "bare_electron_affinity_eV": 3.58}, "film": {"formula": "ZrSiSe", "space_group": "P4/nmm", "lattice_lengths_A": [3.61, 3.61, 8.538], "face": "(001)", "cells_in_the_ending": 1, "outer_planes_before_relaxing": "Se, Zr at 1.0 Å", "on_the_relaxed_bare_face": "each element's outermost atom lies at a depth of 0.0 Å for Se, 1.1 Å for Zr and 3.2 Å for Si", "note": "The lattice lengths are the unstrained crystal's, and the bare levels the strained film's.", "bare_work_function_eV": 4.91}, "fit": "5 cells of ZrSiSe(001) on 2 of MgGeO₃(110), with [110] along [001], in 66.5 Å² and 180 atoms; the film is strained by +4.4% and −2.2% in the plane and −1.4% along its normal", "values": {"electron_barrier_eV": 1.24, "hole_barrier_eV": 3.35, "work_of_separation_J_per_m2": 0.37, "shortest_distance_across_A": 2.96, "interface_dipole_eV": 0.09}, "standard_errors": {}, "definitions": {"electron_barrier_eV": "The substrate's conduction edge less the Fermi level.", "hole_barrier_eV": "The Fermi level less the substrate's valence edge.", "work_of_separation_J_per_m2": "The energy to part the interface into two relaxed slabs, with the film still strained.", "shortest_distance_across_A": "The shortest distance between an atom of the substrate and one of the film.", "interface_dipole_eV": "How far joining raises the film's levels against the substrate's, from where a common vacuum level puts them."}, "search": ["the learned potential PET-MAD, with D3's dispersion, relaxed 32 placings, and has a work of separation of 0.39 J/m² for this one", "MgGeO₃ ends, before relaxing and in one cell of its face, in O, MgO at 0.6 Å, GeO at 1.2 Å, MgO at 1.6 Å", "ZrSiSe ends, before relaxing and in one cell of its face, in Se, Zr at 1.0 Å"], "other_endings": [], "bonding": "shortest distance across 2.96 Å (Se–O, the film's atom first); contacts within 1.17 times their covalent radii and 0.7 Å of both atoms' shortest: Se–Mg 3.0 per nm² at 2.96–3.02 Å", "structure": {"cell_A": [[5.145, 0.0, 0.0], [-1.734, 12.921, 0.0], [0.0, 0.0, 50.4]], "symbols": "O Mg O Ge O Mg O O Ge O O Ge O O Mg O Ge O Mg O O Mg O Ge O Mg O O Ge O O Ge O O Mg O Ge O Mg O O Mg O Ge O Mg O O Ge O O Ge O O Mg O Ge O Mg O O Mg O Ge O Mg O O Ge O O Ge O O Mg O Ge O Mg O O Mg O Ge O Mg O O Ge O O Ge O O Mg O Ge O Mg O O Mg O Ge O Mg O O Ge O O Ge O O Mg O Ge O Mg O Se Zr Si Si Zr Se Se Zr Si Si Zr Se Se Zr Si Si Zr Se Se Zr Si Si Zr Se Se Zr Si Si Zr Se Se Zr Si Si Zr Se Se Zr Si Si Zr Se Se Zr Si Si Zr Se Se Zr Si Si Zr Se Se Zr Si Si Zr Se", "substrate_atoms": 120, "positions_from_the_learned_potential_A": [[3.57, 6.32, 7.19], [3.73, 1.53, 7.84], [2.98, 3.43, 7.82], [3.66, 4.98, 8.21], [2.01, 1.02, 8.55], [1.35, 2.86, 8.97], [0.24, 4.7, 8.79], [4.75, 1.97, 9.48], [1.08, 6.11, 9.57], [2.77, 5.46, 9.77], [2.3, 2.82, 10.79], [3.99, 2.24, 10.98], [-0.5, 12.86, 11.1], [-0.29, 3.66, 11.66], [3.81, 5.56, 11.73], [3.89, 0.99, 12.18], [1.4, 3.4, 12.23], [2.15, 4.87, 12.64], [2.13, 0.2, 12.94], [1.31, 2.1, 13.37], [-0.5, 5.88, 13.69], [4.7, 1.31, 14.12], [3.81, 3.11, 14.42], [-0.59, 4.58, 14.85], [2.94, 0.52, 14.86], [2.13, 2.4, 15.27], [1.11, 4.31, 15.41], [0.44, 1.5, 15.93], [1.98, 5.74, 16.08], [3.69, 5.17, 16.32], [3.14, 2.42, 17.18], [4.84, 1.85, 17.42], [1.23, 6.09, 17.58], [0.57, 3.29, 18.1], [-0.45, 5.2, 18.24], [4.75, 0.62, 18.65], [2.27, 3.01, 18.66], [3.02, 4.49, 19.09], [2.13, 6.28, 19.39], [2.17, 1.72, 19.82], [0.37, 5.5, 20.14], [0.42, 0.93, 20.57], [4.65, 2.72, 20.84], [0.25, 4.19, 21.27], [3.8, 0.14, 21.33], [3.0, 2.03, 21.75], [1.93, 3.93, 21.88], [1.31, 1.19, 22.4], [2.8, 5.36, 22.54], [4.49, 4.76, 22.73], [4.05, 2.1, 23.73], [0.6, 1.47, 23.93], [2.02, 5.65, 24.05], [1.44, 2.85, 24.75], [0.29, 4.76, 24.54], [0.56, 0.09, 24.95], [3.18, 2.58, 25.27], [3.82, 4.16, 25.61], [2.98, 6.07, 25.72], [3.36, 1.25, 26.33], [2.7, 12.78, 7.19], [2.87, 7.99, 7.84], [2.11, 9.89, 7.82], [2.79, 11.44, 8.21], [1.15, 7.48, 8.55], [0.49, 9.32, 8.97], [-0.63, 11.16, 8.79], [3.89, 8.43, 9.48], [0.21, 12.57, 9.57], [1.9, 11.92, 9.77], [1.43, 9.28, 10.79], [3.12, 8.7, 10.98], [0.36, 6.4, 11.1], [-1.16, 10.12, 11.66], [2.94, 12.02, 11.73], [3.02, 7.45, 12.18], [0.53, 9.87, 12.23], [1.28, 11.33, 12.64], [1.26, 6.66, 12.94], [0.44, 8.56, 13.37], [-1.36, 12.34, 13.69], [3.83, 7.77, 14.12], [2.94, 9.57, 14.42], [-1.46, 11.04, 14.85], [2.08, 6.98, 14.86], [1.26, 8.86, 15.27], [0.25, 10.77, 15.41], [-0.42, 7.96, 15.93], [1.12, 12.2, 16.08], [2.82, 11.63, 16.32], [2.27, 8.88, 17.18], [3.97, 8.31, 17.42], [0.37, 12.55, 17.58], [-0.3, 9.75, 18.1], [-1.31, 11.66, 18.24], [3.88, 7.08, 18.65], [1.4, 9.48, 18.66], [2.15, 10.95, 19.09], [1.26, 12.74, 19.39], [1.31, 8.18, 19.82], [-0.5, 11.96, 20.14], [-0.45, 7.4, 20.57], [3.79, 9.17, 20.82], [-0.59, 10.63, 21.24], [2.93, 6.6, 21.34], [2.12, 8.48, 21.75], [1.09, 10.38, 21.85], [0.43, 7.63, 22.4], [1.98, 11.8, 22.51], [-1.49, 11.2, 22.69], [3.14, 8.53, 23.7], [-0.3, 7.93, 23.92], [1.25, 12.08, 24.04], [0.55, 9.36, 24.65], [-0.5, 11.2, 24.46], [-0.42, 6.59, 25.0], [2.27, 9.1, 25.2], [3.08, 10.58, 25.55], [2.28, 12.44, 25.7], [2.24, 7.83, 26.35], [4.14, 5.82, 43.21], [3.98, 3.23, 42.11], [2.78, 4.53, 39.96], [0.2, 4.52, 39.98], [4.15, 5.82, 37.82], [3.98, 3.23, 36.82], [4.15, 5.82, 34.71], [3.98, 3.23, 33.7], [2.78, 4.53, 31.57], [0.21, 4.53, 31.6], [4.18, 5.83, 29.47], [3.99, 3.28, 28.51], [-0.67, 10.99, 43.21], [-0.83, 8.4, 42.11], [3.11, 9.7, 39.96], [0.54, 9.69, 39.98], [-0.66, 10.99, 37.82], [-0.83, 8.4, 36.82], [-0.66, 10.99, 34.71], [-0.83, 8.4, 33.7], [3.11, 9.69, 31.53], [0.55, 9.69, 31.55], [-0.68, 10.99, 29.43], [-0.75, 8.41, 28.34], [1.74, 8.4, 43.21], [1.57, 5.82, 42.11], [0.37, 7.11, 39.96], [2.94, 7.11, 39.98], [1.74, 8.4, 37.82], [1.57, 5.82, 36.82], [1.74, 8.4, 34.71], [1.57, 5.82, 33.7], [0.4, 7.12, 31.54], [2.95, 7.12, 31.57], [1.79, 8.38, 29.34], [1.61, 5.72, 28.32], [1.4, 3.23, 43.21], [1.24, 0.65, 42.11], [0.04, 1.94, 39.96], [2.61, 1.94, 39.98], [1.4, 3.23, 37.82], [1.24, 0.65, 36.82], [1.41, 3.23, 34.71], [1.24, 0.65, 33.7], [0.02, 1.93, 31.57], [2.6, 1.94, 31.6], [1.4, 3.21, 29.48], [1.16, 0.64, 28.37], [3.81, 0.65, 43.21], [1.91, 10.99, 42.11], [0.71, 12.28, 39.96], [3.28, 12.28, 39.98], [3.81, 0.65, 37.82], [1.91, 10.99, 36.82], [3.81, 0.65, 34.71], [1.91, 10.99, 33.7], [0.69, 12.28, 31.55], [3.26, 12.28, 31.57], [3.76, 0.68, 29.42], [1.86, 11.04, 28.33]], "relaxed_positions_A": [[3.57, 6.32, 7.19], [3.73, 1.53, 7.84], [2.98, 3.43, 7.82], [3.66, 4.98, 8.21], [2.01, 1.02, 8.55], [1.35, 2.86, 8.97], [0.24, 4.7, 8.79], [4.75, 1.97, 9.48], [1.08, 6.11, 9.57], [2.77, 5.46, 9.77], [2.3, 2.82, 10.79], [3.99, 2.24, 10.98], [-0.5, 12.86, 11.1], [-0.29, 3.66, 11.66], [3.81, 5.56, 11.73], [3.89, 0.99, 12.18], [1.4, 3.4, 12.23], [2.15, 4.87, 12.64], [2.13, 0.2, 12.94], [1.31, 2.1, 13.37], [-0.5, 5.88, 13.69], [4.7, 1.31, 14.12], [3.81, 3.11, 14.42], [-0.59, 4.58, 14.85], [2.94, 0.52, 14.86], [2.13, 2.4, 15.27], [1.11, 4.31, 15.41], [0.44, 1.5, 15.93], [1.98, 5.74, 16.08], [3.69, 5.17, 16.32], [3.14, 2.42, 17.18], [4.84, 1.85, 17.42], [1.23, 6.09, 17.58], [0.57, 3.29, 18.1], [-0.45, 5.2, 18.24], [4.75, 0.62, 18.65], [2.27, 3.01, 18.66], [3.02, 4.49, 19.09], [2.13, 6.28, 19.39], [2.17, 1.72, 19.82], [0.37, 5.5, 20.14], [0.42, 0.93, 20.57], [4.65, 2.72, 20.83], [0.25, 4.19, 21.27], [3.8, 0.14, 21.33], [3.0, 2.03, 21.76], [1.93, 3.93, 21.88], [1.31, 1.19, 22.4], [2.8, 5.35, 22.54], [4.49, 4.76, 22.72], [4.04, 2.1, 23.72], [0.59, 1.47, 23.93], [2.02, 5.65, 24.04], [1.43, 2.86, 24.74], [0.29, 4.76, 24.55], [0.55, 0.09, 24.95], [3.17, 2.58, 25.27], [3.81, 4.16, 25.6], [2.98, 6.07, 25.73], [3.34, 1.25, 26.33], [2.7, 12.78, 7.19], [2.87, 7.99, 7.84], [2.11, 9.89, 7.82], [2.79, 11.44, 8.21], [1.15, 7.48, 8.55], [0.49, 9.32, 8.97], [-0.63, 11.16, 8.79], [3.89, 8.43, 9.48], [0.21, 12.57, 9.57], [1.9, 11.92, 9.77], [1.43, 9.28, 10.79], [3.12, 8.7, 10.98], [0.36, 6.4, 11.1], [-1.16, 10.12, 11.66], [2.94, 12.02, 11.73], [3.02, 7.45, 12.18], [0.53, 9.87, 12.23], [1.28, 11.33, 12.64], [1.26, 6.66, 12.94], [0.44, 8.56, 13.37], [-1.36, 12.34, 13.69], [3.83, 7.77, 14.12], [2.94, 9.57, 14.42], [-1.46, 11.04, 14.85], [2.08, 6.98, 14.86], [1.26, 8.86, 15.27], [0.25, 10.77, 15.41], [-0.42, 7.96, 15.93], [1.12, 12.2, 16.08], [2.82, 11.63, 16.32], [2.27, 8.88, 17.18], [3.97, 8.31, 17.42], [0.37, 12.55, 17.58], [-0.3, 9.75, 18.1], [-1.31, 11.66, 18.24], [3.88, 7.08, 18.65], [1.4, 9.48, 18.66], [2.15, 10.95, 19.09], [1.26, 12.74, 19.39], [1.31, 8.18, 19.82], [-0.5, 11.96, 20.14], [-0.45, 7.4, 20.57], [3.79, 9.17, 20.82], [-0.59, 10.63, 21.24], [2.93, 6.59, 21.33], [2.13, 8.48, 21.75], [1.09, 10.38, 21.85], [0.43, 7.63, 22.4], [1.98, 11.8, 22.51], [-1.48, 11.2, 22.7], [3.14, 8.53, 23.69], [-0.3, 7.93, 23.92], [1.24, 12.08, 24.03], [0.55, 9.37, 24.64], [-0.5, 11.21, 24.48], [-0.42, 6.59, 25.0], [2.27, 9.09, 25.21], [3.07, 10.58, 25.56], [2.27, 12.45, 25.71], [2.24, 7.82, 26.34], [4.15, 5.82, 43.25], [3.98, 3.23, 42.15], [2.78, 4.53, 39.99], [0.2, 4.52, 40.02], [4.15, 5.82, 37.86], [3.98, 3.23, 36.86], [4.15, 5.82, 34.75], [3.98, 3.23, 33.74], [2.79, 4.54, 31.59], [0.21, 4.53, 31.63], [4.18, 5.82, 29.49], [4.0, 3.27, 28.51], [-0.66, 10.99, 43.25], [-0.83, 8.4, 42.15], [3.11, 9.7, 39.99], [0.54, 9.69, 40.02], [-0.66, 10.99, 37.86], [-0.83, 8.4, 36.86], [-0.66, 10.99, 34.75], [-0.83, 8.4, 33.74], [3.11, 9.69, 31.55], [0.56, 9.68, 31.58], [-0.68, 10.99, 29.45], [-0.75, 8.4, 28.35], [1.74, 8.4, 43.25], [1.58, 5.82, 42.15], [0.37, 7.11, 39.99], [2.95, 7.11, 40.02], [1.74, 8.4, 37.86], [1.58, 5.82, 36.86], [1.74, 8.4, 34.75], [1.58, 5.82, 33.74], [0.4, 7.12, 31.56], [2.95, 7.12, 31.59], [1.78, 8.38, 29.37], [1.61, 5.72, 28.32], [1.41, 3.23, 43.25], [1.24, 0.65, 42.15], [0.04, 1.94, 39.99], [2.61, 1.94, 40.02], [1.41, 3.23, 37.86], [1.24, 0.65, 36.86], [1.41, 3.23, 34.75], [1.24, 0.65, 33.74], [0.03, 1.93, 31.59], [2.61, 1.93, 31.63], [1.41, 3.21, 29.5], [1.16, 0.65, 28.4], [3.81, 0.65, 43.25], [1.91, 10.99, 42.15], [0.71, 12.28, 39.99], [3.28, 12.28, 40.02], [3.81, 0.65, 37.86], [1.91, 10.99, 36.86], [3.81, 0.65, 34.75], [1.91, 10.99, 33.74], [0.69, 12.27, 31.57], [3.27, 12.28, 31.6], [3.77, 0.68, 29.44], [1.86, 11.03, 28.34]], "largest_force_eV_per_A": 0.057}, "notes_on_the_results": {"warnings": ["ZrSiSe has few states at its Fermi level, which its faces, strain or doping can therefore move, and it's calculated without spin–orbit coupling."]}, "run_times": ["structure search with the learned potential PET-MAD and D3 (180 atoms): 303 s on 16 vCPUs (Intel Xeon).", "r²SCAN+rVV10 potentials and edges of a bulk crystal in our DFT code (20 atoms): 7 s on 16 vCPUs (AMD EPYC).", "HSE06 band edges of a bulk crystal in our DFT code (20 atoms): 10 s on 16 vCPUs (AMD EPYC).", "r²SCAN+rVV10 relaxation of a slab in our DFT code, 3 runs (60 to 180 atoms): 91 to 459 s each on 16 vCPUs (AMD EPYC).", "r²SCAN+rVV10 single point of a slab in our DFT code, 2 runs (120 to 180 atoms): 168 to 523 s each on 60 vCPUs (Intel Xeon).", "r²SCAN+rVV10 single point of a slab in our DFT code (60 atoms): 168 s on 16 vCPUs (AMD EPYC)."]}